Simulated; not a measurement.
{"property": "local vibrational modes of a defect", "host": "zinc-blende InP", "formula": "InP", "defect": "N on a site of P paired with a vacancy of In", "symbol": "N_P–v_In", "charge": "-3", "space_group_of_the_host": "F-43m", "series": ["Local modes of N on a site of P paired with another defect, in zinc-blende InP", "Local modes of N_P–v_In in zinc-blende InP, by charge", "Local modes of N_P–v_In(-3) across hosts"], "method": "Every value is calculated by DFT, and not measured, in the plane-wave PAW program VASP 6.6.1, and is in the meta-GGA r²SCAN unless it's under another method's name. The cell has 64 sites, on the lattice of r²SCAN in our DFT code, with a shifted 2×2×2 k-mesh, a cutoff of 500 eV and the PAW files In_d, N_GW_new and P_GW. Its charge has a uniform background, and its forces no correction for that. Each run began with a rough one in PBEsol, from neutral atoms, whose mismatch in charge can set off a BRMIX warning there. The form and spin that it starts from were the lowest at this charge in HSE06, in a search of many sites, shapes and spins in our DFT code, on an earlier build, in which this charge is stable for some Fermi levels. That leaves out states whose carrier spreads into the host's bands. Such a search misses a lower form in about 4% of cases. r²SCAN relaxed that start, and moved the light atom (N#1) by ±0.02 Å along three axes. The other force constants began as the perfect supercell's in r²SCAN, with guessed springs for new bonds. Those that a local mode needs were then calculated, by further moves along it, until at least 95% of it lay along calculated moves. That analysis is by our own code. To compare methods, r²SCAN, the screened hybrid HSE06 and the GGAs PBEsol and RPBE were each set to relax the defect in a cell of 64 sites with one k-point, and to move it there along the highest of those modes, up to three (only the highest of a degenerate set), allowing for a small change in their shape. All keep that one lattice. Each method's own would change its values. There is no dispersion term, spin–orbit coupling, temperature or zero-point expansion of the lattice.", "lab_check": "For modes of heavier atoms, r²SCAN passed a check against 45 measured lines in semiconductors, with none in an oxide. It found no mode for one. Its harmonic values of the rest were 2.0% off on average and 9% at worst, and its changes between defects in one host were 8% off, with the right sign in 269 of the 270 that were over 3%. HSE06 was about 2% off, and PBEsol and RPBE 3 to 4% too low. Over both H and heavier atoms, 45 isotope shifts were 4.6% off. Most of the measured lines were read in abstracts, reviews and tables, and no mode in a gap of the host's bands was among them.", "known_error": "No larger cell was tried in this host. In silicon, a cell of this size with this k-mesh mostly gave wavenumbers up to 3% lower than one of 216 sites, and another structure for H beside Pt or Ag. Harder PAW files at 950 eV changed 115 defects' modes by 0.5% on average and 7% at most. Moving every atom changed three defects' by at most 0.2%. A mode near a band's edge can count as local in one cell and not in another, and one can be missed if it's weakly localised, above all in a gap, or if it lies mostly on a displaced neighbour. Under 1,000 cm⁻¹ HSE06's values, which come from its forces, are now and then rough. ", "definitions": "A local mode here lies outside the perfect crystal's phonon bands (over 1% above their top, or in a gap and 2.5% clear of them), and has at least 30% of its kinetic energy on the light atoms and their neighbours. The defect's other atoms may have modes of their own, which are given apart, and only where they were calculated and lie over 2% above the bands. The point group is that of the atoms within about 3 Å of the defect, to 0.05 Å. Modes that it makes degenerate are given as one, at their mean, since the cell's shape and its k-points can split them, and can lower the point group too. Wavenumbers are harmonic unless they're called anharmonic, and are for each element's commonest isotope. Whether a mode shows in infrared absorption or Raman scattering isn't calculated. A light atom's force constants and own wavenumbers are with every other atom held, along its three principal axes, and aren't lines of a spectrum. Its quartiles are those of the wavenumbers among which its kinetic energy along that axis is shared once all atoms move. Inside the host's bands these are rough, since they rest mostly on the perfect crystal's force constants, and are no sharp lines. A small v is a vacancy.", "structure_in_r²SCAN": {"shape": "One N lies 0.44 Å from a 4-fold site of P, with 3 In at 2.11 Å. A 4-fold site of In is empty, 3.00 Å from the N.", "point_group": "C3v", "atoms_Å": {"N#1": "0.000 0.000 0.000", "In#2": "-1.054 -1.054 -1.500", "In#3": "-1.054 1.500 1.054", "In#4": "1.500 -1.054 1.053"}, "largest_force_left_eV/Å": 0.01}, "electrons_in_r²SCAN": {"net_spin_μB": 0, "least_gap_within_one_spin_at_the_k_point_eV": 1.51, "energies_of_other_net_spins_above_it_unrelaxed_with_64_sites_and_one_k_point_eV": {"2 μB": 1.67}}, "top_of_the_host's_phonon_bands_in_r²SCAN": "341 cm⁻¹, from the force constants of a perfect cell of 216 sites. Those lack the long-range field of the longest longitudinal optical waves, which may lie higher, or in a gap. Without that field a gap among the optical bands can also close, and a mode in it then isn't listed.", "local_modes": [{"r²SCAN_wavenumber_cm⁻¹": 578, "degeneracy": 2, "split_in_this_cell_into_cm⁻¹": [578, 578], "lies": "69% above the host's phonon bands", "shares_of_its_kinetic_energy": {"N#1": 0.94}, "isotopes_in_r²SCAN": [{"change": "¹⁵N in place of ¹⁴N at N#1", "wavenumber_cm⁻¹": 559, "shift_cm⁻¹": -18.4}], "by_method_with_64_sites_and_one_k_point_cm⁻¹": {"r²SCAN": 580, "HSE06": 593, "PBEsol": 565, "RPBE": 545}, "methods'_range_as_%_of_their_mean": 8.4}, {"r²SCAN_wavenumber_cm⁻¹": 226, "degeneracy": 1, "lies": "in the gap between the host's phonon bands, from 179 to 295 cm⁻¹", "shares_of_its_kinetic_energy": {"N#1": 0.51, "In#4": 0.13, "In#2": 0.13, "In#3": 0.12}, "moves_for_a_longest_of_1": {"N#1": "0.58 0.58 -0.58", "In#2": "-0.10 -0.10 -0.11", "In#3": "-0.10 0.10 0.10", "In#4": "0.11 -0.10 0.10"}, "changes_of_bonds_with_those_moves": {"N#1–In#2": 0.34, "N#1–In#3": 0.34, "N#1–In#4": 0.34}, "direction_of_N#1's_move": "0° from a ⟨111⟩ direction", "isotopes_in_r²SCAN": [{"change": "¹⁵N in place of ¹⁴N at N#1", "wavenumber_cm⁻¹": 222, "shift_cm⁻¹": -3.8}], "note": "In a cell of 64 sites with one k-point it changed its shape, or by over 6%, so its value is less sure, and the methods aren't compared on it."}], "light_atoms_in_r²SCAN": [{"atom": "N#1", "neighbours_Å": {"In#2": 2.114, "In#3": 2.114, "In#4": 2.114}, "principal_axes": [{"axis": "0.06 0.67 0.74", "force_constant_eV/Å²": 16.3, "own_wavenumber_cm⁻¹": 562, "quartiles_cm⁻¹": [580, 580, 580]}, {"axis": "0.81 -0.46 0.35", "force_constant_eV/Å²": 16.2, "own_wavenumber_cm⁻¹": 562, "quartiles_cm⁻¹": [580, 580, 580]}, {"axis": "0.58 0.58 -0.58", "force_constant_eV/Å²": 1.98, "own_wavenumber_cm⁻¹": 196, "quartiles_cm⁻¹": [150, 230, 230]}]}], "bonds_by_method_with_64_sites_and_one_k_point_Å": {"mean from N#1 to In#2, In#3 and In#4": {"r²SCAN": 2.114, "HSE06": 2.107, "PBEsol": 2.116, "RPBE": 2.138}}, "host_crystal": {"primitive_cell_Å": ["2.9534 -2.9534 0.0000", "-2.9534 0.0000 -2.9533", "2.9534 2.9534 0.0000"], "supercell_matrices": {"64 sites": [[-2, -4, -2], [-2, 0, 2], [-2, 0, -2]]}}, "run_times": ["r²SCAN relaxation, force constants and local modes, in VASP, in the small cell, on a 2×2×2 k-mesh (63 atoms): 2,866 s on 32 vCPUs (AMD EPYC).", "r²SCAN relaxation and displacements, in VASP, in the small cell (63 atoms): 843 s on 16 vCPUs (AMD EPYC).", "HSE06 relaxation and displacements, in VASP, in the small cell (63 atoms): 2,272 s on 32 vCPUs (Intel Xeon).", "PBEsol relaxation and displacements, in VASP, in the small cell (63 atoms): 496 s on 16 vCPUs (AMD EPYC).", "RPBE relaxation and displacements, in VASP, in the small cell (63 atoms): 534 s on 16 vCPUs (Intel Xeon).", "r²SCAN single point at another spin, in VASP, in the small cell (63 atoms): 306 s on 16 vCPUs (Intel Xeon)."]}